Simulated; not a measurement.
{"formula": "Ba3AlO4F", "space_group": "Pnma", "property": "effective masses", "method": {"name": "r²SCAN without spin–orbit coupling or phonons, as the bare bands' conductivity masses, averaged over each edge's carriers at 300 K", "program": "The DFT code and BoltzTraP2 26.3.1", "known_error": "We have no test on bands as narrow as its holes', whose masses depend strongly on the functional, and whose real carriers often hop as small polarons, while in our tests the electrons' masses of 12 semiconductors were 8% off HSE06's."}, "notes": ["A carrier's mass is the harmonic mean over directions.", "The distance to the next band is the least at one k-point, among the states within 0.1 eV of the edge.", "Coordinates of k are in the reciprocal axes of the conventional cell.", "The remaining notes are on the crystal's structure and ground state.", "The gap in r²SCAN is typically 20 to 30% too narrow, by our tests."], "structure": {"cell": {"a": 10.441, "b": 8.136, "c": 7.259}, "sites": [["Ba", "4c", 0.035, 0.25, 0.0993], ["Ba", "8d", 0.1673, 0.0249, 0.6001], ["Al", "4c", 0.3976, 0.25, 0.8104], ["O", "4c", 0.2324, 0.25, 0.8704], ["O", "4c", 0.4898, 0.25, 0.0153], ["O", "8d", 0.0717, 0.5655, 0.1936], ["F", "4c", 0.2716, 0.25, 0.3372]], "relaxed_in": "r²SCAN", "starting_structure": "a guess, made by putting other elements into another crystal's structure, and relaxing or resizing it with learned potentials"}, "values": {"electron_mass_mₑ": 0.95, "electron_masses_by_direction_mₑ": {"along c": 0.81, "along b": 0.96, "along a": 1.1}, "electron_density_of_states_mass_mₑ": 0.91, "effective_density_of_conduction_states_at_300_K_per_cm3": 2.2e+19, "conduction_bottom_at": "Γ", "distance_to_the_next_conduction_band_eV": 0.27, "hole_mass_mₑ": 3.8, "hole_masses_by_direction_mₑ": {"along b": 1.9, "along c": 5.3, "along a": 18}, "hole_density_of_states_mass_mₑ": 7.8, "effective_density_of_valence_states_at_300_K_per_cm3": 5.5e+20, "valence_top_at": "zone-boundary point k = (0.5, 0, 0.5)", "distance_to_the_next_valence_band_eV": 0.0}, "ground_state": {"method": "r²SCAN", "program": "dft", "energy_above_hull_meV_per_atom": 0, "magnetic_order": "none"}, "notes_on_the_results": {"notes": ["Two bands meet at the valence top."]}, "run_times": {"this_property": ["r²SCAN single point with band energies, 5 runs (36 atoms, 24 k-points): from 16 s (bands at 26 k-points) to 75 s (bands at 320 k-points) on 16 vCPUs (AMD EPYC), summing to 4.7 min.", "r²SCAN single point with band energies (36 atoms, 24 k-points, bands at 1 k-point): 26 s on 4 vCPUs (AMD EPYC).", "BoltzTraP2, band interpolation and Boltzmann transport (36 atoms, 14 bands, 399 irreducible k-points): 4 s on 4 vCPUs (Intel Xeon).", "Together these used 76 vCPU-minutes."]}}